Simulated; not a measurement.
{"material": "P-3m1 Ti₂O(01-11) on P-4m2 Si₃Ge(210) [diamond structure (310)]", "family": "metals on semiconductors and insulators", "design": {"substrate": "Si3Ge", "film": "Ti2O", "fit": 1}, "method": "One abrupt interface between two stoichiometric slabs in vacuum, at 0 K, with the film strained to the substrate. Indices are on the axes of each space group's standard setting. Each crystal was relaxed beforehand in r²SCAN+rVV10 in VASP. The learned potential PET-MAD ranked its faces and endings, and with D3 chose the arrangement, and but for magnetic metals and some other magnets set the film's thinning and inner displacements and each slab's far face, which DFT holds as they are. r²SCAN+rVV10 in our DFT code (PAW, 480 eV, dipole correction) relaxed up to 6 Å on each side of the interface, and the same atoms of each slab alone, for up to three pairs of endings. The values are those of the pair with the highest work of separation less the cost of its two cuts, which is the potential's less what the bare slabs gain in DFT. Band edges are those of the unstrained bulk crystals in HSE06, plus any spin–orbit shift from r²SCAN in VASP, lined up by the atoms' potentials in each slab's middle, and followed to the interface along any field there.", "check_against_measurements": {"summary": "The barriers were compared with published measurements on 249 pairs, whatever face was measured and with a pair's two barriers related by its measured gap, and were 0.45 eV off for electrons and 0.53 for holes (root mean square), with the largest misses on wide gaps. Their differences between two substrates under one metal beat predicting none, though for electrons only narrowly without the gaps of over 5 eV, but those between two metals on one substrate didn't: they were 0.44 eV off against 0.38, though 70% of those measured at 0.2 eV or more had the right sign. The works were compared with those of 62 pairs, mostly from liquid drops on ceramics or glass and then raised by 28% (the median by which the solid metals' calculated surface energies exceed their liquids' measured surface tensions), and were 0.76 J/m² too high on average, most of all on nitrides, SiC and diamond, and their differences were worse than predicting none (1.04 against 0.54 J/m²). The dipole is unchecked. Where two metals' barriers were calculated to differ by 0.65 eV or more, the measured difference was typically a third of that, so a ranking of metals is the calculation's, and may not hold in real contacts. The 25 electron barriers that were calculated at 0.6 eV or less, with 1.5 eV or more for holes, were 0.5 eV too low on average. About a fifth of the library was added after this comparison: most of its magnets, ordered alloys and semimetals, every crystal of over 24 atoms, and those with Pr, Nd or a noble gas. Eleven electron barriers with those metals, seven of them Cr's, were then 0.77 eV off, or 0.43 without Cr on BN, which was 2.2 eV too low. Three more were stopped unfinished.", "properties": {"electron barrier": {"bar": "missed, with an error in a change of substrate of 0.63 eV, against a bar of 0.40 and 1.31 for predicting no change", "least_change_taken_as_resolved": "0.65 eV"}, "hole barrier": {"bar": "missed, with an error in a change of substrate of 0.80 eV, against a bar of 0.40 and 1.71 for predicting no change", "least_change_taken_as_resolved": "0.8 eV"}}, "failed": {"a barrier's change between two metals on one substrate": "an error of 0.44 eV, against a bar of 0.40 and 0.38 for predicting no change", "work of separation": "an error in a change of 1.04 J/m², against a bar of 0.45 and 0.54 for predicting no change"}}, "known_limit": "Against measurements of liquid metals on crystals with a gap, this method's works of separation did worse than predicting no change. They are those of ideal, clean faces, and can be many times the measured ones, above all on diamond, SiC and nitrides.", "warnings": ["Under this face, Si₃Ge's ordered cell has planes with unlike shares of Si and Ge, where a random alloy's are alike. So its bare levels and the values belong to this ordering and ending, and needn't be the alloy's.", "Si₃Ge is a small ordered cell, which stands for a crystal whose mixed atoms are usually disordered. Its gap and band edges may differ from a random one's by a few tenths of an eV.", "Nothing tests how far the two crystals would react in time, or whether this interface could be grown. Other faces, endings or oxygen contents can give very different values."], "caution": "Some of these results are doubtful; see the notes after them.", "substrate": {"formula": "Si3Ge", "space_group": "P-4m2", "lattice_lengths_A": [3.868, 3.868, 5.496], "face": "(210)", "cells_in_the_ending": 1, "outer_planes_before_relaxing": "Si, SiGe at 0.9 Å, Si₂ at 1.7 Å, SiGe at 2.6 Å (the cut goes through a plane of Si₂, and leaves it partly filled, with Si)", "on_the_relaxed_bare_face": "each element's outermost atom lies at a depth of 0.0 Å for Ge and 0.2 Å for Si", "hse06_gap_eV": 0.82, "r2scan_rvv10_gap_without_spin_orbit_coupling_eV": 0.47, "spin_orbit_coupling_included": true, "bare_ionisation_energy_eV": 5.24, "bare_electron_affinity_eV": 4.42}, "film": {"formula": "Ti2O", "space_group": "P-3m1", "lattice_lengths_A": [2.948, 2.948, 4.814], "face": "(01-11)", "cells_in_the_ending": 1, "outer_planes_before_relaxing": "Ti₂O, Ti₂O at 2.4 Å", "on_the_relaxed_bare_face": "each element's outermost atom lies at a depth of 0.0 Å for O and 0.1 Å for Ti", "note": "The lattice lengths are the unstrained crystal's, and the bare levels the strained film's.", "bare_work_function_eV": 3.6}, "fit": "6 cells of Ti₂O(01-11) on 2 of Si₃Ge(210), with [2-1-10] along [1-20], in 95.1 Å² and 224 atoms; the film is strained by +0.9% and −2.2% in the plane and +0.5% along its normal", "values": {"electron_barrier_eV": 0.46, "hole_barrier_eV": 0.37, "work_of_separation_J_per_m2": 2.54, "shortest_distance_across_A": 2.43, "interface_dipole_eV": -1.27}, "standard_errors": {}, "definitions": {"electron_barrier_eV": "The substrate's conduction edge less the Fermi level.", "hole_barrier_eV": "The Fermi level less the substrate's valence edge.", "work_of_separation_J_per_m2": "The energy to part the interface into two relaxed slabs, with the film still strained.", "shortest_distance_across_A": "The shortest distance between an atom of the substrate and one of the film.", "interface_dipole_eV": "How far joining raises the film's levels against the substrate's, from where a common vacuum level puts them."}, "search": ["the learned potential PET-MAD, with D3's dispersion, relaxed 32 placings, and has a work of separation of 2.68 J/m² for this one", "Si₃Ge ends, before relaxing and in one cell of its face, in Si, SiGe at 0.9 Å, Si₂ at 1.7 Å, SiGe at 2.6 Å (the cut goes through a plane of Si₂, and leaves it partly filled, with Si)", "Ti₂O ends, before relaxing and in one cell of its face, in Ti₂O, Ti₂O at 2.4 Å", "Si₃Ge's indices are on its ordered cell's axes, and its (210) is the (310) face of its parent diamond structure", "the far face of Si₃Ge, away from the interface, is capped with hydrogen, which the count of atoms includes"], "other_endings": [], "bonding": "shortest distance across 2.43 Å (Ti–Si, the film's atom first); contacts within 1.17 times their covalent radii and 0.7 Å of both atoms' shortest: Ti–Si 12.6 per nm² at 2.43–2.88 Å, Ti–Ge 6.3 per nm² at 2.56–2.87 Å", "structure": {"cell_A": [[0.0, 8.649, 0.0], [-10.992, 0.0, 0.0], [0.0, 0.0, 50.4]], "symbols": "Si Ge Si Si Si Ge Si Si Si Ge Si Si Si Ge Si Si Si Ge Si Si Si Ge Si Si Si Ge Si Si Si Ge Si Si Si Ge Si Si Si Ge Si Si Si Ge Si Si Si Ge Si Si Si Ge Si Si H H H H H H Si Ge Si Si Si Ge Si Si Si Ge Si Si Si Ge Si Si Si Ge Si Si Si Ge Si Si Si Ge Si Si Si Ge Si Si Si Ge Si Si Si Ge Si Si Si Ge Si Si Si Ge Si Si Si Ge Si Si H H H H H H Ti O Ti Ti O Ti Ti O Ti Ti O Ti Ti O Ti Ti O Ti Ti O Ti Ti O Ti Ti O Ti Ti O Ti Ti O Ti Ti O Ti Ti O Ti Ti O Ti Ti O Ti Ti O Ti Ti O Ti Ti O Ti Ti O Ti Ti O Ti Ti O Ti Ti O Ti Ti O Ti Ti O Ti Ti O Ti Ti O Ti Ti O Ti Ti O Ti Ti O Ti Ti O Ti Ti O Ti Ti O Ti Ti O Ti Ti O Ti Ti O Ti Ti O Ti", "substrate_atoms": 116, "positions_from_the_learned_potential_A": [[-2.5, 4.6, 8.11], [-5.39, 1.83, 8.96], [-4.1, 6.06, 9.0], [-2.81, 7.75, 9.93], [-1.4, 3.45, 9.84], [-5.5, 5.16, 10.72], [-4.1, 0.88, 10.72], [-2.75, 2.6, 11.58], [-1.4, 6.9, 11.6], [-5.51, 0.0, 12.44], [-4.08, 4.33, 12.45], [-2.74, 6.05, 13.32], [-1.41, 1.73, 13.31], [-5.5, 3.46, 14.18], [-4.09, 7.78, 14.18], [-2.75, 0.86, 15.04], [-1.4, 5.19, 15.04], [-5.5, 6.92, 15.91], [-4.09, 2.59, 15.91], [-2.75, 4.32, 16.77], [-1.4, 0.0, 16.77], [-5.5, 1.73, 17.64], [-4.09, 6.05, 17.64], [-2.75, 7.78, 18.5], [-1.4, 3.46, 18.5], [-5.5, 5.19, 19.37], [-4.09, 0.86, 19.37], [-2.75, 2.59, 20.23], [-1.4, 6.92, 20.23], [-5.5, 0.0, 21.1], [-4.09, 4.32, 21.1], [-2.75, 6.05, 21.96], [-1.4, 1.73, 21.96], [-5.5, 3.46, 22.83], [-4.09, 7.78, 22.83], [-2.75, 0.86, 23.69], [-1.4, 5.19, 23.69], [-5.5, 6.92, 24.56], [-4.09, 2.59, 24.56], [-2.78, 4.34, 25.4], [-1.42, 8.64, 25.48], [-5.42, 1.69, 26.33], [-4.07, 6.08, 26.33], [-2.7, 7.74, 27.29], [-1.47, 3.51, 27.15], [-5.6, 5.23, 27.94], [-4.03, 0.82, 28.16], [-2.7, 2.66, 29.0], [-1.4, 6.92, 29.18], [-5.6, 8.5, 29.83], [-4.6, 4.01, 29.73], [-0.46, 2.42, 30.06], [-1.47, 5.46, 7.47], [-3.02, 3.71, 7.04], [-6.07, 0.76, 8.12], [-4.45, 2.55, 8.01], [-4.95, 6.64, 7.92], [-1.96, 8.23, 8.81], [-8.0, 4.6, 8.11], [-10.89, 1.83, 8.96], [-9.6, 6.06, 9.0], [-8.3, 7.75, 9.93], [-6.9, 3.45, 9.84], [-0.0, 5.16, 10.72], [-9.6, 0.88, 10.72], [-8.24, 2.6, 11.58], [-6.89, 6.9, 11.6], [-0.01, 0.0, 12.44], [-9.58, 4.33, 12.45], [-8.24, 6.05, 13.32], [-6.91, 1.73, 13.31], [0.0, 3.46, 14.18], [-9.59, 7.78, 14.18], [-8.24, 0.86, 15.04], [-6.9, 5.19, 15.04], [0.0, 6.92, 15.91], [-9.59, 2.59, 15.91], [-8.24, 4.32, 16.77], [-6.9, 0.0, 16.77], [0.0, 1.73, 17.64], [-9.59, 6.05, 17.64], [-8.24, 7.78, 18.5], [-6.9, 3.46, 18.5], [0.0, 5.19, 19.37], [-9.59, 0.86, 19.37], [-8.24, 2.59, 20.23], [-6.9, 6.92, 20.23], [0.0, 0.0, 21.1], [-9.59, 4.32, 21.1], [-8.24, 6.05, 21.96], [-6.9, 1.73, 21.96], [0.0, 3.46, 22.83], [-9.59, 7.78, 22.83], [-8.24, 0.86, 23.69], [-6.9, 5.19, 23.69], [0.0, 6.92, 24.56], [-9.59, 2.59, 24.56], [-8.29, 4.35, 25.34], [-6.88, 8.64, 25.44], [-0.0, 1.75, 26.32], [-9.59, 6.07, 26.27], [-8.19, 7.71, 27.16], [-6.89, 3.49, 26.96], [-0.08, 5.3, 27.97], [-9.47, 0.83, 27.96], [-8.19, 2.67, 28.67], [-7.09, 6.76, 29.02], [-10.8, 8.62, 29.72], [-9.84, 4.08, 29.55], [-6.23, 2.29, 29.9], [-6.97, 5.46, 7.47], [-8.51, 3.71, 7.04], [-0.57, 0.76, 8.12], [-9.94, 2.55, 8.01], [-10.45, 6.64, 7.92], [-7.45, 8.23, 8.81], [-5.43, 2.52, 43.26], [-3.99, 1.09, 43.36], [-7.95, 1.1, 43.02], [-4.17, 1.09, 41.11], [-8.13, 1.1, 40.94], [-6.61, 2.55, 40.83], [-8.47, 1.09, 38.84], [-6.92, 2.54, 38.72], [-5.37, 1.12, 38.59], [-7.26, 2.52, 36.58], [-5.72, 1.09, 36.47], [-4.18, 2.54, 36.35], [-6.03, 1.1, 34.35], [-4.5, 2.55, 34.2], [-8.44, 2.55, 34.11], [-4.77, 2.58, 32.06], [-3.18, 4.0, 32.16], [-7.25, 1.11, 31.89], [-10.92, 1.08, 43.26], [-9.48, 8.3, 43.36], [-2.46, 8.3, 43.02], [-9.66, 8.3, 41.11], [-2.63, 8.3, 40.94], [-1.11, 1.11, 40.83], [-2.98, 8.3, 38.84], [-1.42, 1.1, 38.72], [-10.87, 8.33, 38.59], [-1.77, 1.08, 36.58], [-0.22, 8.3, 36.43], [-9.67, 1.1, 36.34], [-0.55, 8.3, 34.27], [-9.99, 1.08, 34.17], [-2.97, 1.09, 34.13], [-10.27, 1.08, 32.06], [-8.73, 2.51, 32.08], [-1.78, 8.26, 31.71], [-5.43, 8.29, 43.26], [-3.99, 6.85, 43.36], [-7.95, 6.86, 43.02], [-4.17, 6.86, 41.11], [-8.13, 6.86, 40.94], [-6.61, 8.31, 40.83], [-8.47, 6.86, 38.84], [-6.92, 8.3, 38.72], [-5.37, 6.89, 38.59], [-7.26, 8.29, 36.58], [-5.72, 6.86, 36.45], [-4.17, 8.31, 36.35], [-6.04, 6.85, 34.32], [-4.5, 8.29, 34.26], [-8.43, 8.31, 34.09], [-4.68, 8.29, 32.2], [-3.23, 1.09, 32.0], [-7.2, 6.89, 31.71], [-10.92, 6.85, 43.26], [-9.48, 5.41, 43.36], [-2.46, 5.42, 43.02], [-9.66, 5.42, 41.11], [-2.63, 5.42, 40.94], [-1.11, 6.87, 40.83], [-2.98, 5.42, 38.84], [-1.42, 6.86, 38.72], [-10.87, 5.45, 38.59], [-1.77, 6.84, 36.58], [-0.22, 5.42, 36.43], [-9.68, 6.87, 36.32], [-0.53, 5.42, 34.27], [-10.0, 6.87, 34.11], [-2.95, 6.86, 34.08], [-10.24, 6.85, 31.94], [-8.65, 8.3, 32.04], [-1.78, 5.45, 31.71], [-5.43, 5.41, 43.26], [-3.99, 3.97, 43.36], [-7.95, 3.98, 43.02], [-4.17, 3.97, 41.11], [-8.13, 3.98, 40.94], [-6.61, 5.43, 40.83], [-8.47, 3.98, 38.84], [-6.92, 5.42, 38.72], [-5.37, 4.01, 38.59], [-7.26, 5.4, 36.58], [-5.72, 3.98, 36.44], [-4.18, 5.43, 36.34], [-6.05, 3.97, 34.29], [-4.51, 5.42, 34.18], [-8.43, 5.43, 34.07], [-4.74, 5.41, 32.04], [-3.25, 6.85, 32.01], [-7.36, 4.01, 31.7], [-10.92, 3.97, 43.26], [-9.48, 2.53, 43.36], [-2.46, 2.54, 43.02], [-9.66, 2.53, 41.11], [-2.63, 2.54, 40.94], [-1.11, 3.99, 40.83], [-2.98, 2.54, 38.84], [-1.42, 3.98, 38.72], [-10.87, 2.56, 38.59], [-1.77, 3.96, 36.58], [-0.22, 2.54, 36.48], [-9.67, 3.99, 36.33], [-0.52, 2.53, 34.38], [-9.99, 4.0, 34.17], [-2.94, 3.99, 34.16], [-10.28, 3.92, 32.02], [-8.71, 5.48, 32.06], [-1.87, 2.54, 32.04]], "relaxed_positions_A": [[-2.5, 4.6, 8.11], [-5.39, 1.83, 8.96], [-4.1, 6.06, 9.0], [-2.81, 7.75, 9.93], [-1.4, 3.45, 9.84], [-5.5, 5.16, 10.72], [-4.1, 0.88, 10.72], [-2.75, 2.6, 11.58], [-1.4, 6.9, 11.6], [-5.51, 0.0, 12.44], [-4.08, 4.33, 12.45], [-2.74, 6.05, 13.32], [-1.41, 1.73, 13.31], [-5.5, 3.46, 14.18], [-4.09, 7.78, 14.18], [-2.75, 0.86, 15.04], [-1.4, 5.19, 15.04], [-5.5, 6.92, 15.91], [-4.09, 2.59, 15.91], [-2.75, 4.32, 16.77], [-1.4, 0.0, 16.77], [-5.5, 1.73, 17.64], [-4.09, 6.05, 17.64], [-2.75, 7.78, 18.5], [-1.4, 3.46, 18.5], [-5.5, 5.19, 19.37], [-4.09, 0.86, 19.37], [-2.75, 2.59, 20.23], [-1.4, 6.92, 20.23], [-5.5, 0.0, 21.1], [-4.09, 4.32, 21.1], [-2.75, 6.05, 21.96], [-1.4, 1.73, 21.96], [-5.5, 3.46, 22.83], [-4.09, 7.78, 22.83], [-2.75, 0.86, 23.69], [-1.4, 5.19, 23.69], [-5.5, 6.92, 24.56], [-4.09, 2.59, 24.56], [-2.77, 4.33, 25.41], [-1.41, 8.65, 25.48], [-5.42, 1.69, 26.34], [-4.08, 6.08, 26.31], [-2.71, 7.75, 27.28], [-1.46, 3.5, 27.17], [-5.6, 5.22, 27.92], [-4.06, 0.8, 28.2], [-2.7, 2.65, 29.04], [-1.47, 6.94, 29.18], [-5.65, 8.46, 29.85], [-4.57, 4.09, 29.76], [-0.43, 2.4, 30.08], [-1.47, 5.46, 7.47], [-3.02, 3.71, 7.04], [-6.07, 0.76, 8.12], [-4.45, 2.55, 8.01], [-4.95, 6.64, 7.92], [-1.96, 8.23, 8.81], [-8.0, 4.6, 8.11], [-10.89, 1.83, 8.96], [-9.6, 6.06, 9.0], [-8.3, 7.75, 9.93], [-6.9, 3.45, 9.84], [-0.0, 5.16, 10.72], [-9.6, 0.88, 10.72], [-8.24, 2.6, 11.58], [-6.89, 6.9, 11.6], [-0.01, 0.0, 12.44], [-9.58, 4.33, 12.45], [-8.24, 6.05, 13.32], [-6.91, 1.73, 13.31], [0.0, 3.46, 14.18], [-9.59, 7.78, 14.18], [-8.24, 0.86, 15.04], [-6.9, 5.19, 15.04], [0.0, 6.92, 15.91], [-9.59, 2.59, 15.91], [-8.24, 4.32, 16.77], [-6.9, 0.0, 16.77], [0.0, 1.73, 17.64], [-9.59, 6.05, 17.64], [-8.24, 7.78, 18.5], [-6.9, 3.46, 18.5], [0.0, 5.19, 19.37], [-9.59, 0.86, 19.37], [-8.24, 2.59, 20.23], [-6.9, 6.92, 20.23], [0.0, 0.0, 21.1], [-9.59, 4.32, 21.1], [-8.24, 6.05, 21.96], [-6.9, 1.73, 21.96], [0.0, 3.46, 22.83], [-9.59, 7.78, 22.83], [-8.24, 0.86, 23.69], [-6.9, 5.19, 23.69], [0.0, 6.92, 24.56], [-9.59, 2.59, 24.56], [-8.3, 4.34, 25.35], [-6.87, 8.64, 25.44], [0.01, 1.76, 26.34], [-9.62, 6.06, 26.27], [-8.19, 7.7, 27.15], [-6.87, 3.48, 26.95], [-0.1, 5.31, 28.0], [-9.45, 0.81, 27.98], [-8.17, 2.67, 28.68], [-7.14, 6.69, 29.01], [-10.76, 8.57, 29.76], [-9.82, 4.07, 29.55], [-6.17, 2.31, 29.9], [-6.97, 5.46, 7.47], [-8.51, 3.71, 7.04], [-0.57, 0.76, 8.12], [-9.94, 2.55, 8.01], [-10.45, 6.64, 7.92], [-7.45, 8.23, 8.81], [-5.41, 2.55, 43.26], [-3.97, 1.12, 43.37], [-7.94, 1.13, 43.03], [-4.15, 1.12, 41.11], [-8.11, 1.13, 40.95], [-6.59, 2.58, 40.83], [-8.46, 1.12, 38.84], [-6.9, 2.57, 38.72], [-5.36, 1.15, 38.6], [-7.25, 2.55, 36.59], [-5.7, 1.12, 36.47], [-4.15, 2.57, 36.34], [-6.03, 1.12, 34.35], [-4.49, 2.57, 34.2], [-8.41, 2.58, 34.09], [-4.77, 2.6, 32.09], [-3.17, 4.02, 32.15], [-7.23, 1.12, 31.85], [-10.9, 1.11, 43.26], [-9.46, 8.33, 43.37], [-2.44, 8.33, 43.03], [-9.65, 8.33, 41.11], [-2.61, 8.33, 40.95], [-1.1, 1.14, 40.83], [-2.96, 8.33, 38.84], [-1.41, 1.13, 38.72], [-10.85, 8.36, 38.6], [-1.75, 1.11, 36.59], [-0.2, 8.33, 36.44], [-9.64, 1.12, 36.33], [-0.55, 8.33, 34.27], [-9.97, 1.11, 34.19], [-2.93, 1.11, 34.12], [-10.27, 1.13, 32.1], [-8.71, 2.53, 32.07], [-1.75, 8.28, 31.61], [-5.41, 8.32, 43.26], [-3.97, 6.88, 43.37], [-7.94, 6.89, 43.03], [-4.15, 6.89, 41.11], [-8.11, 6.89, 40.95], [-6.59, 8.34, 40.83], [-8.46, 6.89, 38.84], [-6.9, 8.34, 38.72], [-5.36, 6.92, 38.6], [-7.25, 8.32, 36.59], [-5.7, 6.89, 36.45], [-4.15, 8.33, 36.34], [-6.04, 6.88, 34.31], [-4.47, 8.32, 34.23], [-8.4, 8.32, 34.09], [-4.66, 8.33, 32.2], [-3.23, 1.12, 32.0], [-7.18, 6.92, 31.66], [-10.9, 6.88, 43.26], [-9.46, 5.44, 43.37], [-2.44, 5.45, 43.03], [-9.65, 5.45, 41.11], [-2.61, 5.45, 40.95], [-1.1, 6.9, 40.83], [-2.96, 5.45, 38.84], [-1.41, 6.89, 38.72], [-10.85, 5.48, 38.6], [-1.75, 6.87, 36.59], [-0.2, 5.45, 36.44], [-9.65, 6.89, 36.33], [-0.54, 5.44, 34.28], [-9.98, 6.9, 34.15], [-2.89, 6.88, 34.07], [-10.22, 6.9, 32.02], [-8.66, 8.35, 32.05], [-1.76, 5.48, 31.65], [-5.41, 5.44, 43.26], [-3.97, 4.0, 43.37], [-7.94, 4.01, 43.03], [-4.15, 4.0, 41.11], [-8.11, 4.01, 40.95], [-6.59, 5.46, 40.83], [-8.46, 4.01, 38.84], [-6.9, 5.45, 38.72], [-5.36, 4.04, 38.6], [-7.25, 5.43, 36.59], [-5.7, 4.01, 36.44], [-4.16, 5.45, 36.34], [-6.05, 4.01, 34.29], [-4.48, 5.45, 34.19], [-8.39, 5.46, 34.06], [-4.73, 5.45, 32.05], [-3.22, 6.88, 32.03], [-7.34, 4.06, 31.67], [-10.9, 4.0, 43.26], [-9.46, 2.56, 43.37], [-2.44, 2.57, 43.03], [-9.65, 2.56, 41.11], [-2.61, 2.57, 40.95], [-1.1, 4.02, 40.83], [-2.96, 2.57, 38.84], [-1.41, 4.01, 38.72], [-10.85, 2.59, 38.6], [-1.75, 3.99, 36.59], [-0.19, 2.56, 36.48], [-9.64, 4.02, 36.33], [-0.5, 2.57, 34.38], [-9.96, 4.02, 34.2], [-2.91, 4.03, 34.16], [-10.28, 3.97, 32.04], [-8.72, 5.51, 32.07], [-1.83, 2.57, 32.05]], "largest_force_eV_per_A": 0.078}, "notes_on_the_results": {"warnings": ["Si₃Ge's bare levels, and so the dipole, are those of its partly filled plane, and may be far from a real surface's. So may the line-up, where the crystals hardly bond.", "The joined cell has rearranged, moving an atom of Si in Si₃Ge by 1.3 Å, and another search could end elsewhere.", "Alone, the slab of Si₃Ge has rearranged, moving an atom of Si by 1.3 Å, much as in the joined cell. Its bare levels are that slab's, and the work is measured against it."]}, "run_times": ["structure search with the learned potential PET-MAD and D3 (224 atoms): 484 s on 16 vCPUs (AMD EPYC).", "r²SCAN+rVV10 potentials and edges of a bulk crystal in our DFT code (4 atoms): 4 s on 16 vCPUs (AMD EPYC).", "HSE06 band edges of a bulk crystal in our DFT code (4 atoms): 7 s on 16 vCPUs (AMD EPYC).", "r²SCAN+rVV10 relaxation of a slab in our DFT code, 3 runs (108 to 224 atoms): 241 to 578 s each on 16 vCPUs (Intel Xeon).", "r²SCAN+rVV10 single point of a slab in our DFT code (224 atoms): 319 s on 60 vCPUs (AMD EPYC).", "r²SCAN+rVV10 single point of a slab in our DFT code, 2 runs (108 to 116 atoms): 85 to 122 s each on 16 vCPUs (Intel Xeon)."]}